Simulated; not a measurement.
{"reaction": "Ru(PF3)4 + NH3 → RuH(NH2)(PF3)4", "what": "Oxidative addition in the gas: the metal inserts into the N–H bond of NH3.", "about": "One reaction of two uncharged molecules in the gas. The first is a precursor for atomic layer or chemical vapour deposition, a fragment of one or the product of its earlier exchanges, and the other a co-reactant, etchant, by-product or radical that it may meet. Such reactions run where doses overlap, and are only analogues of those on a surface. The reaction was listed by rule, so the same pair may react faster in another way, and its molecules may never have been made. Each is taken as a monomer, though some, such as BH3 and many of Al's, dimerise. Formulas show which atoms are joined, and no multiple bonds.", "method": {"program": "PySCF 2.15.1, in Gaussian basis sets with density fitting. Elements beyond Kr have scalar-relativistic core potentials, and lighter ones no relativity.", "search": "The learned potential OrbMol-v2 searched each molecule's shapes, conformers and spins. It sought the path from random guesses with the bonds half made, and by drawing the free molecules together, and followed each saddle down on both sides. Isomers of one complex are taken to interconvert freely.", "structures": "The lowest few forms of each molecule and the lowest path's saddles were relaxed in ωB97X-D3(BJ), in def2-TZVP with def2-SVP on C and H. So were that path's intermediates, and the reactants' complex and the deepest one where the potential binds them by over 34 kJ/mol, in one whole spin. That functional also gave the harmonic vibrations (by finite differences), the dipoles, the Mayer bond orders and the Hirshfeld charges, whose free atoms are spherical, spin-restricted Hartree–Fock ones."}, "no_result": "No minimum was found in which RuH(NH2)(PF3)4 stays as it's written. In ωB97X-D3(BJ) the lowest of its 2 starts relaxed to a form in which a new P–N bond has formed. So no path was sought.", "run_times": ["search over shapes, conformers and spins, with the learned potential OrbMol-v2, 3 runs (4 to 21 atoms): 12 to 145 s each on 4 vCPUs (AMD EPYC, Intel Xeon).", "ωB97X-D3(BJ) relaxations and vibrations, and single points in four functionals, in PySCF, 2 runs (17 to 21 atoms): 3,238 to 16,957 s each on 32 vCPUs (AMD EPYC).", "ωB97X-D3(BJ) relaxations and vibrations, and single points in four functionals, in PySCF (4 atoms): 16 s on 4 vCPUs (AMD EPYC)."]}